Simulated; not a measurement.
{"series": "On oxides, a metal atom takes 2 Cl and then 1 THF", "what_changes": "the surface", "about": "These values are gathered from the members' own records, and the series may have further members that aren't given here. A pair of members is compared in the methods that have both. The methods disagree on it if two put it in opposite orders, each by more than any stated margin, and it's otherwise too close to tell if one is within that margin. Signs are counted likewise. A percentage is null where the mean size is within the margin. Agreement between methods doesn't show that they're right.", "quantities": [{"quantity": "the energy to take up the last ligand, in eV", "methods_and_checks": ["A model of a step in thermal atomic layer etching. Materials and reagents are varied systematically, so this pair needn't be a known or workable etch. Each value is the energy of its equation's right side less the left, so a large positive one is a very unfavourable step. What isn't in square brackets is a gas. Each gas is the one written molecule, though some would condense or form dimers, as those of Al and Ga do strongly. Plane-wave PAW DFT, with no zero-point terms. Learned potentials proposed the structures, r²SCAN+rVV10 converged them, and any other method is a single point on those. RPBE has no dispersion term, so can put a state that dispersion binds, as it does a large adsorbed molecule, far too high. This sort of step hasn't been checked against measurements on surfaces. With two or more ligands on the atom, one search alone can miss a far lower form. "], "members": [{"member": "bare MgO(100)", "note": "[Mg with 2 Cl, 2 H] + THF → [Mg with 2 Cl and 1 THF, 2 H]. THF is tetrahydrofuran.", "r²SCAN+rVV10": -1.19, "HSE06-D3(BJ)": -1.2, "rev-vdW-DF2": -1.01, "RPBE": -0.08, "ωB97M-V": -1.23}, {"member": "bare wurtzite ZnO(10-10)", "note": "[Zn with 2 Cl, 2 H] + THF → [Zn with 2 Cl and 1 THF, 2 H]. With 2 Cl, a ligand is mainly bonded to a neighbouring Zn atom. With 2 Cl and 1 THF, the Zn atom has moved 5.6 Å from its site, and is already partly removed. THF is tetrahydrofuran. By a learned potential, the surface with 2 Cl and 1 THF on its Zn atom and 2 H on its O atoms is metastable by about 0.5 eV.", "r²SCAN+rVV10": -1.01, "HSE06-D3(BJ)": -0.93, "rev-vdW-DF2": -0.87, "RPBE": -0.13, "ωB97M-V": -1.02}], "agreement": {"margin": 0.03, "all methods but RPBE": {"on_each_member's_sign": {"agree": 2, "disagree": 0}, "on_each_pair's_order": {"agree": 1, "disagree": 0}}, "all methods": {"on_each_member's_sign": {"agree": 2, "disagree": 0}, "on_each_pair's_order": {"agree": 0, "disagree": 1}}, "HSE06-D3(BJ) against r²SCAN+rVV10": {"on_each_member's_sign": {"agree": 2, "disagree": 0}, "on_each_pair's_order": {"agree": 1, "disagree": 0}, "mean_difference": 0.035, "mean_absolute_difference_as_percent_of_the_mean_size": 4.1, "mean_absolute_difference_in_changes_between_members_as_percent_of_their_mean_size": 50.0}, "rev-vdW-DF2 against r²SCAN+rVV10": {"on_each_member's_sign": {"agree": 2, "disagree": 0}, "on_each_pair's_order": {"agree": 1, "disagree": 0}, "mean_difference": 0.16, "mean_absolute_difference_as_percent_of_the_mean_size": 14.5, "mean_absolute_difference_in_changes_between_members_as_percent_of_their_mean_size": 22.2}, "ωB97M-V against r²SCAN+rVV10": {"on_each_member's_sign": {"agree": 2, "disagree": 0}, "on_each_pair's_order": {"agree": 1, "disagree": 0}, "mean_difference": -0.025, "mean_absolute_difference_as_percent_of_the_mean_size": 2.3, "mean_absolute_difference_in_changes_between_members_as_percent_of_their_mean_size": 16.7}, "RPBE against r²SCAN+rVV10": {"on_each_member's_sign": {"agree": 2, "disagree": 0}, "on_each_pair's_order": {"agree": 0, "disagree": 1}, "mean_difference": 0.995, "mean_absolute_difference_as_percent_of_the_mean_size": 90.5, "mean_absolute_difference_in_changes_between_members_as_percent_of_their_mean_size": 127.8}}}, {"quantity": "the energy for the atom to leave with its ligands, in eV", "methods_and_checks": ["A model of a step in thermal atomic layer etching. Materials and reagents are varied systematically, so this pair needn't be a known or workable etch. Each value is the energy of its equation's right side less the left, so a large positive one is a very unfavourable step. What isn't in square brackets is a gas. Each gas is the one written molecule, though some would condense or form dimers, as those of Al and Ga do strongly. Plane-wave PAW DFT, with no zero-point terms. Learned potentials proposed the structures, r²SCAN+rVV10 converged them, and any other method is a single point on those. RPBE has no dispersion term, so can put a state that dispersion binds, as it does a large adsorbed molecule, far too high. This sort of step hasn't been checked against measurements on surfaces. With two or more ligands on the atom, one search alone can miss a far lower form. "], "members": [{"member": "bare MgO(100)", "note": "[Mg with 2 Cl and 1 THF, 2 H] → [vacancy, 2 H] + MgCl₂(THF).", "r²SCAN+rVV10": 3.27, "HSE06-D3(BJ)": 3.72, "rev-vdW-DF2": 2.81, "RPBE": 1.28, "ωB97M-V": 3.23}, {"member": "bare wurtzite ZnO(10-10)", "note": "[Zn with 2 Cl and 1 THF, 2 H] → [vacancy, 2 H] + ZnCl₂(THF). With 2 Cl and 1 THF, the Zn atom has moved 5.6 Å from its site, and is already partly removed. By a learned potential, the surface with 2 Cl and 1 THF on its Zn atom and 2 H on its O atoms is metastable by about 0.5 eV.", "r²SCAN+rVV10": 3.28, "HSE06-D3(BJ)": 3.24, "rev-vdW-DF2": 2.72, "RPBE": 1.22, "ωB97M-V": 3.27}], "agreement": {"margin": 0.03, "all methods but RPBE": {"on_each_member's_sign": {"agree": 2, "disagree": 0}, "on_each_pair's_order": {"agree": 0, "disagree": 1}}, "all methods": {"on_each_member's_sign": {"agree": 2, "disagree": 0}, "on_each_pair's_order": {"agree": 0, "disagree": 1}}, "HSE06-D3(BJ) against r²SCAN+rVV10": {"on_each_member's_sign": {"agree": 2, "disagree": 0}, "on_each_pair's_order": {"agree": 0, "disagree": 0, "too_close_to_tell": 1}, "mean_difference": 0.205, "mean_absolute_difference_as_percent_of_the_mean_size": 7.5, "mean_absolute_difference_in_changes_between_members_as_percent_of_their_mean_size": null}, "rev-vdW-DF2 against r²SCAN+rVV10": {"on_each_member's_sign": {"agree": 2, "disagree": 0}, "on_each_pair's_order": {"agree": 0, "disagree": 0, "too_close_to_tell": 1}, "mean_difference": -0.51, "mean_absolute_difference_as_percent_of_the_mean_size": 15.6, "mean_absolute_difference_in_changes_between_members_as_percent_of_their_mean_size": null}, "ωB97M-V against r²SCAN+rVV10": {"on_each_member's_sign": {"agree": 2, "disagree": 0}, "on_each_pair's_order": {"agree": 0, "disagree": 0, "too_close_to_tell": 1}, "mean_difference": -0.025, "mean_absolute_difference_as_percent_of_the_mean_size": 0.8, "mean_absolute_difference_in_changes_between_members_as_percent_of_their_mean_size": null}, "RPBE against r²SCAN+rVV10": {"on_each_member's_sign": {"agree": 2, "disagree": 0}, "on_each_pair's_order": {"agree": 0, "disagree": 0, "too_close_to_tell": 1}, "mean_difference": -2.02, "mean_absolute_difference_as_percent_of_the_mean_size": 61.8, "mean_absolute_difference_in_changes_between_members_as_percent_of_their_mean_size": null}}}, {"quantity": "the energy of the whole removal from this site, in eV", "methods_and_checks": ["A model of a step in thermal atomic layer etching. Materials and reagents are varied systematically, so this pair needn't be a known or workable etch. Each value is the energy of its equation's right side less the left, so a large positive one is a very unfavourable step. What isn't in square brackets is a gas. Each gas is the one written molecule, though some would condense or form dimers, as those of Al and Ga do strongly. Plane-wave PAW DFT, with no zero-point terms. Learned potentials proposed the structures, r²SCAN+rVV10 converged them, and any other method is a single point on those. RPBE has no dispersion term, so can put a state that dispersion binds, as it does a large adsorbed molecule, far too high. This sort of step hasn't been checked against measurements on surfaces. With two or more ligands on the atom, one search alone can miss a far lower form. "], "members": [{"member": "bare MgO(100)", "note": "[surface] + 2 HCl + THF → [vacancy, 2 H] + MgCl₂(THF).", "r²SCAN+rVV10": -0.29, "HSE06-D3(BJ)": -0.03, "rev-vdW-DF2": -0.19, "RPBE": -0.15, "ωB97M-V": -0.25}, {"member": "bare wurtzite ZnO(10-10)", "note": "[surface] + 2 HCl + THF → [vacancy, 2 H] + ZnCl₂(THF).", "r²SCAN+rVV10": -1.97, "HSE06-D3(BJ)": -1.96, "rev-vdW-DF2": -1.92, "RPBE": -1.97, "ωB97M-V": -2.06}], "agreement": {"margin": 0.03, "all methods but RPBE": {"on_each_member's_sign": {"agree": 1, "disagree": 0, "too_close_to_tell": 1}, "on_each_pair's_order": {"agree": 1, "disagree": 0}}, "all methods": {"on_each_member's_sign": {"agree": 1, "disagree": 0, "too_close_to_tell": 1}, "on_each_pair's_order": {"agree": 1, "disagree": 0}}, "HSE06-D3(BJ) against r²SCAN+rVV10": {"on_each_member's_sign": {"agree": 1, "disagree": 0, "too_close_to_tell": 1}, "on_each_pair's_order": {"agree": 1, "disagree": 0}, "mean_difference": 0.135, "mean_absolute_difference_as_percent_of_the_mean_size": 11.9, "mean_absolute_difference_in_changes_between_members_as_percent_of_their_mean_size": 14.9}, "rev-vdW-DF2 against r²SCAN+rVV10": {"on_each_member's_sign": {"agree": 2, "disagree": 0}, "on_each_pair's_order": {"agree": 1, "disagree": 0}, "mean_difference": 0.075, "mean_absolute_difference_as_percent_of_the_mean_size": 6.6, "mean_absolute_difference_in_changes_between_members_as_percent_of_their_mean_size": 3.0}, "ωB97M-V against r²SCAN+rVV10": {"on_each_member's_sign": {"agree": 2, "disagree": 0}, "on_each_pair's_order": {"agree": 1, "disagree": 0}, "mean_difference": -0.025, "mean_absolute_difference_as_percent_of_the_mean_size": 5.8, "mean_absolute_difference_in_changes_between_members_as_percent_of_their_mean_size": 7.7}, "RPBE against r²SCAN+rVV10": {"on_each_member's_sign": {"agree": 2, "disagree": 0}, "on_each_pair's_order": {"agree": 1, "disagree": 0}, "mean_difference": 0.07, "mean_absolute_difference_as_percent_of_the_mean_size": 6.2, "mean_absolute_difference_in_changes_between_members_as_percent_of_their_mean_size": 8.3}}}, {"quantity": "the energy of the whole removal from the bulk crystal, in eV", "methods_and_checks": ["A model of a step in thermal atomic layer etching. Materials and reagents are varied systematically, so this pair needn't be a known or workable etch. Each value is the energy of its equation's right side less the left, so a large positive one is a very unfavourable step. What isn't in square brackets is a gas. Each gas is the one written molecule, though some would condense or form dimers, as those of Al and Ga do strongly. Plane-wave PAW DFT, with no zero-point terms. Learned potentials proposed the structures, r²SCAN+rVV10 converged them, and any other method is a single point on those. RPBE has no dispersion term, so can put a state that dispersion binds, as it does a large adsorbed molecule, far too high. This sort of step hasn't been checked against measurements on surfaces. With two or more ligands on the atom, one search alone can miss a far lower form. "], "members": [{"member": "bare MgO(100)", "note": "[Mg's share of the crystal] + 2 HCl + THF → MgCl₂(THF) + H₂O. It doesn't depend on the face.", "r²SCAN+rVV10": 0.16, "HSE06-D3(BJ)": 0.33, "rev-vdW-DF2": 0.07, "RPBE": -0.37, "ωB97M-V": 0.13}, {"member": "bare wurtzite ZnO(10-10)", "note": "[Zn's share of the crystal] + 2 HCl + THF → ZnCl₂(THF) + H₂O. It doesn't depend on the face.", "r²SCAN+rVV10": -0.73, "HSE06-D3(BJ)": -0.8, "rev-vdW-DF2": -0.82, "RPBE": -1.21, "ωB97M-V": -0.8}], "agreement": {"margin": 0.03, "all methods but RPBE": {"on_each_member's_sign": {"agree": 2, "disagree": 0}, "on_each_pair's_order": {"agree": 1, "disagree": 0}}, "all methods": {"on_each_member's_sign": {"agree": 1, "disagree": 1}, "on_each_pair's_order": {"agree": 1, "disagree": 0}}, "HSE06-D3(BJ) against r²SCAN+rVV10": {"on_each_member's_sign": {"agree": 2, "disagree": 0}, "on_each_pair's_order": {"agree": 1, "disagree": 0}, "mean_difference": 0.05, "mean_absolute_difference_as_percent_of_the_mean_size": 27.0, "mean_absolute_difference_in_changes_between_members_as_percent_of_their_mean_size": 27.0}, "rev-vdW-DF2 against r²SCAN+rVV10": {"on_each_member's_sign": {"agree": 2, "disagree": 0}, "on_each_pair's_order": {"agree": 1, "disagree": 0}, "mean_difference": -0.09, "mean_absolute_difference_as_percent_of_the_mean_size": 20.2, "mean_absolute_difference_in_changes_between_members_as_percent_of_their_mean_size": 0.0}, "ωB97M-V against r²SCAN+rVV10": {"on_each_member's_sign": {"agree": 2, "disagree": 0}, "on_each_pair's_order": {"agree": 1, "disagree": 0}, "mean_difference": -0.05, "mean_absolute_difference_as_percent_of_the_mean_size": 11.2, "mean_absolute_difference_in_changes_between_members_as_percent_of_their_mean_size": 4.5}, "RPBE against r²SCAN+rVV10": {"on_each_member's_sign": {"agree": 1, "disagree": 1}, "on_each_pair's_order": {"agree": 1, "disagree": 0}, "mean_difference": -0.505, "mean_absolute_difference_as_percent_of_the_mean_size": 113.5, "mean_absolute_difference_in_changes_between_members_as_percent_of_their_mean_size": 5.6}}}]}